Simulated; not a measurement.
{"material": "Cmcm HfGe₂(021) on Pnma LaLuO₃(100)", "family": "metals on semiconductors and insulators", "design": {"substrate": "LaLuO3", "film": "HfGe2", "fit": 1}, "method": "One abrupt interface between two stoichiometric slabs in vacuum, at 0 K, with the film strained to the substrate. Indices are on the axes of each space group's standard setting. Each crystal was relaxed beforehand in r²SCAN+rVV10 in VASP. The learned potential PET-MAD ranked its faces and endings, and with D3 chose the arrangement, and but for magnetic metals and some other magnets set the film's thinning and inner displacements and each slab's far face, which DFT holds as they are. r²SCAN+rVV10 in our DFT code (PAW, 480 eV, dipole correction) relaxed up to 6 Å on each side of the interface, and the same atoms of each slab alone, for up to three pairs of endings. The values are those of the pair with the highest work of separation less the cost of its two cuts, which is the potential's less what the bare slabs gain in DFT. Band edges are those of the unstrained bulk crystals in HSE06, plus any spin–orbit shift from r²SCAN in VASP, lined up by the atoms' potentials in each slab's middle, and followed to the interface along any field there.", "check_against_measurements": {"summary": "The barriers were compared with published measurements on 249 pairs, whatever face was measured and with a pair's two barriers related by its measured gap, and were 0.45 eV off for electrons and 0.53 for holes (root mean square), with the largest misses on wide gaps. Their differences between two substrates under one metal beat predicting none, though for electrons only narrowly without the gaps of over 5 eV, but those between two metals on one substrate didn't: they were 0.44 eV off against 0.38, though 70% of those measured at 0.2 eV or more had the right sign. The works were compared with those of 62 pairs, mostly from liquid drops on ceramics or glass and then raised by 28% (the median by which the solid metals' calculated surface energies exceed their liquids' measured surface tensions), and were 0.76 J/m² too high on average, most of all on nitrides, SiC and diamond, and their differences were worse than predicting none (1.04 against 0.54 J/m²). The dipole is unchecked. Where two metals' barriers were calculated to differ by 0.65 eV or more, the measured difference was typically a third of that, so a ranking of metals is the calculation's, and may not hold in real contacts. The 25 electron barriers that were calculated at 0.6 eV or less, with 1.5 eV or more for holes, were 0.5 eV too low on average. About a fifth of the library was added after this comparison: most of its magnets, ordered alloys and semimetals, every crystal of over 24 atoms, and those with Pr, Nd or a noble gas. Eleven electron barriers with those metals, seven of them Cr's, were then 0.77 eV off, or 0.43 without Cr on BN, which was 2.2 eV too low. Three more were stopped unfinished.", "properties": {"electron barrier": {"bar": "missed, with an error in a change of substrate of 0.63 eV, against a bar of 0.40 and 1.31 for predicting no change", "least_change_taken_as_resolved": "0.65 eV"}, "hole barrier": {"bar": "missed, with an error in a change of substrate of 0.80 eV, against a bar of 0.40 and 1.71 for predicting no change", "least_change_taken_as_resolved": "0.8 eV"}}, "failed": {"a barrier's change between two metals on one substrate": "an error of 0.44 eV, against a bar of 0.40 and 0.38 for predicting no change", "work of separation": "an error in a change of 1.04 J/m², against a bar of 0.45 and 0.54 for predicting no change"}}, "known_limit": "Against measurements of liquid metals on crystals with a gap, this method's works of separation did worse than predicting no change. They are those of ideal, clean faces, and can be many times the measured ones, above all on diamond, SiC and nitrides. Where our DFT code holds a lanthanide's 4f shell in the core, it uses pslibrary's PAW files with an added f projector. That projector was set by agreement with VASP, so a repeat in VASP isn't wholly independent.", "warnings": ["The 4f electrons of Lu are held in the core, as for a trivalent atom, by pslibrary's PAW files with an added f projector that was set by agreement with VASP.", "Nothing tests how far the two crystals would react in time, or whether this interface could be grown. Other faces, endings or oxygen contents can give very different values."], "caution": "Some of these results are doubtful; see the notes after them.", "substrate": {"formula": "LaLuO3", "space_group": "Pnma", "lattice_lengths_A": [5.956, 8.295, 5.778], "face": "(100)", "cells_in_the_ending": 1, "outer_planes_before_relaxing": "O₂, LaLu₂O at 1.0 Å, LaO at 1.5 Å, O₂ at 2.3 Å", "on_the_relaxed_bare_face": "each element's outermost atom lies at a depth of 0.0 Å for O, 0.7 Å for La and 0.9 Å for Lu", "hse06_gap_eV": 6.56, "r2scan_rvv10_gap_without_spin_orbit_coupling_eV": 5.11, "spin_orbit_coupling_included": true, "bare_ionisation_energy_eV": 6.6, "bare_electron_affinity_eV": 0.04}, "film": {"formula": "HfGe2", "space_group": "Cmcm", "lattice_lengths_A": [3.78, 14.938, 3.733], "face": "(021)", "cells_in_the_ending": 1, "outer_planes_before_relaxing": "Ge, Ge at 0.4 Å, Hf₂ at 1.2 Å, Ge at 2.1 Å", "on_the_relaxed_bare_face": "each element's outermost atom lies at a depth of 0.0 Å for Ge and 1.1 Å for Hf", "note": "The lattice lengths are the unstrained crystal's, and the bare levels the strained film's.", "bare_work_function_eV": 4.73}, "fit": "3 cells of HfGe₂(021) on 2 of LaLuO₃(100), with [3-12] along [01-1], in 95.9 Å² and 212 atoms; the film is strained by +1.9% and −0.7% in the plane and −0.3% along its normal", "values": {"electron_barrier_eV": 3.25, "hole_barrier_eV": 3.31, "work_of_separation_J_per_m2": 1.23, "shortest_distance_across_A": 1.98, "interface_dipole_eV": 1.45}, "standard_errors": {}, "definitions": {"electron_barrier_eV": "The substrate's conduction edge less the Fermi level.", "hole_barrier_eV": "The Fermi level less the substrate's valence edge.", "work_of_separation_J_per_m2": "The energy to part the interface into two relaxed slabs, with the film still strained.", "shortest_distance_across_A": "The shortest distance between an atom of the substrate and one of the film.", "interface_dipole_eV": "How far joining raises the film's levels against the substrate's, from where a common vacuum level puts them."}, "search": ["the learned potential PET-MAD, with D3's dispersion, relaxed 32 placings, and has a work of separation of 1.33 J/m² for this one", "LaLuO₃ ends, before relaxing and in one cell of its face, in O₂, LaLu₂O at 1.0 Å, LaO at 1.5 Å, O₂ at 2.3 Å", "HfGe₂ ends, before relaxing and in one cell of its face, in Ge, Ge at 0.4 Å, Hf₂ at 1.2 Å, Ge at 2.1 Å"], "other_endings": [], "bonding": "shortest distance across 1.98 Å (Hf–O, the film's atom first); contacts within 1.17 times their covalent radii and 0.7 Å of both atoms' shortest: Hf–O 3.1 per nm² at 1.98–1.99 Å, Ge–La 5.2 per nm² at 3.11–3.67 Å, Ge–Lu 4.2 per nm² at 3.16–3.48 Å, Hf–Lu 2.1 per nm² at 3.73–4.06 Å", "structure": {"cell_A": [[5.778, 8.295, 0.0], [-5.778, 8.295, 0.0], [0.0, 0.0, 48.0]], "symbols": "O O La O Lu Lu O La O O O O La O Lu Lu O La O O O O La O Lu Lu O La O O O O La O Lu Lu O La O O O O La O Lu Lu O La O O O O La O Lu Lu O La O O O O La O Lu Lu O La O O O O La O Lu Lu O La O O O O La O Lu Lu O La O O O O La O Lu Lu O La O O O O La O Lu Lu O La O O O O La O Lu Lu O La O O O O La O Lu Lu O La O O O O La O Lu Lu O La O O Ge Ge Hf Hf Ge Ge Ge Ge Hf Hf Ge Ge Ge Ge Hf Hf Ge Ge Ge Ge Hf Hf Ge Ge Ge Ge Hf Hf Ge Ge Ge Ge Hf Hf Ge Ge Ge Ge Hf Hf Ge Ge Ge Ge Hf Hf Ge Ge Ge Ge Hf Hf Ge Ge Ge Ge Hf Hf Ge Ge Ge Ge Hf Hf Ge Ge Ge Ge Hf Hf Ge Ge", "substrate_atoms": 140, "positions_from_the_learned_potential_A": [[-2.09, 12.31, 7.2], [-2.08, 8.43, 7.2], [2.97, 6.22, 7.85], [0.62, 2.07, 7.75], [5.63, 8.39, 8.1], [-0.15, 4.05, 8.1], [-0.54, 14.52, 8.26], [-2.91, 10.37, 8.21], [1.67, 4.7, 9.24], [1.67, 7.74, 9.24], [-1.07, 11.96, 9.92], [-1.07, 8.77, 9.93], [0.13, 6.22, 10.69], [-3.57, 10.37, 10.71], [-2.91, 8.3, 11.01], [2.87, 4.14, 11.01], [3.55, 6.22, 11.26], [-0.07, 10.37, 11.37], [1.13, 4.66, 12.21], [1.13, 7.78, 12.21], [-1.76, 11.93, 12.84], [-1.76, 8.81, 12.84], [2.81, 6.22, 13.73], [0.67, 2.07, 13.74], [0.0, 0.0, 14.02], [0.0, 4.15, 14.02], [-0.67, 14.52, 14.3], [-2.81, 10.37, 14.31], [1.76, 4.66, 15.19], [1.76, 7.78, 15.19], [-1.13, 11.93, 15.82], [-1.13, 8.81, 15.82], [0.08, 6.22, 16.71], [-3.56, 10.37, 16.71], [-2.89, 8.3, 17.0], [2.89, 4.15, 17.0], [3.56, 6.22, 17.28], [-0.08, 10.37, 17.28], [1.13, 4.66, 18.17], [1.13, 7.78, 18.17], [-1.76, 11.93, 18.8], [-1.76, 8.81, 18.8], [2.81, 6.22, 19.68], [0.67, 2.07, 19.69], [0.0, 0.0, 19.97], [0.0, 4.15, 19.97], [-0.67, 14.52, 20.25], [-2.81, 10.37, 20.26], [1.76, 4.66, 21.15], [1.76, 7.78, 21.15], [-1.11, 11.95, 21.79], [-1.17, 8.84, 21.72], [0.08, 6.22, 22.78], [-3.51, 10.39, 22.71], [-2.9, 8.3, 22.94], [-2.88, 12.44, 22.93], [3.52, 6.23, 23.18], [-0.1, 10.34, 23.23], [1.21, 4.65, 24.21], [1.19, 7.85, 24.18], [-1.7, 12.0, 24.79], [-1.57, 8.91, 24.62], [2.79, 6.2, 25.56], [0.53, 2.06, 25.6], [-5.67, 8.21, 25.91], [-0.05, 4.15, 25.99], [-0.68, 14.53, 25.71], [-2.98, 10.3, 26.05], [1.91, 4.15, 27.06], [1.97, 8.08, 27.0], [-2.09, 4.01, 7.2], [3.69, 8.43, 7.2], [-2.81, 6.22, 7.85], [0.62, 10.37, 7.75], [-0.15, 8.39, 8.1], [-0.15, 12.35, 8.1], [-0.54, 6.22, 8.26], [2.86, 10.37, 8.21], [1.67, 12.99, 9.24], [-4.1, 7.74, 9.24], [-1.07, 3.67, 9.92], [4.71, 8.77, 9.93], [0.13, 14.52, 10.69], [2.21, 10.37, 10.71], [2.87, 8.3, 11.01], [2.87, 12.44, 11.01], [-2.23, 6.22, 11.26], [-0.07, 2.07, 11.37], [1.13, 12.95, 12.21], [-4.65, 7.78, 12.21], [-1.76, 3.64, 12.84], [4.02, 8.81, 12.84], [-2.97, 6.22, 13.73], [0.67, 10.37, 13.74], [0.0, 8.3, 14.02], [0.0, 12.44, 14.02], [-0.67, 6.22, 14.3], [2.97, 10.37, 14.31], [1.76, 12.95, 15.19], [-4.02, 7.78, 15.19], [-1.13, 3.64, 15.82], [4.65, 8.81, 15.82], [0.08, 14.52, 16.71], [2.22, 10.37, 16.71], [2.89, 8.3, 17.0], [-2.89, 4.15, 17.0], [-2.22, 6.22, 17.28], [-0.08, 2.07, 17.28], [1.13, 12.95, 18.17], [-4.65, 7.78, 18.17], [-1.76, 3.64, 18.8], [4.02, 8.81, 18.8], [-2.97, 6.22, 19.68], [0.67, 10.37, 19.69], [0.0, 8.3, 19.97], [0.0, 12.44, 19.97], [-0.67, 6.22, 20.25], [2.97, 10.37, 20.26], [1.76, 12.95, 21.15], [-4.02, 7.78, 21.15], [-1.17, 3.59, 21.7], [4.6, 8.82, 21.72], [0.05, 14.51, 22.73], [2.22, 10.38, 22.73], [2.9, 8.3, 22.91], [-2.87, 4.15, 22.9], [-2.25, 6.24, 23.21], [-0.08, 2.03, 23.22], [1.31, 12.95, 24.37], [-4.85, 7.97, 23.91], [-1.58, 3.57, 24.53], [4.04, 8.76, 24.75], [-2.79, 6.11, 25.63], [0.65, 10.43, 25.61], [0.02, 8.31, 25.95], [-0.06, 12.51, 25.96], [-0.5, 6.25, 25.67], [2.92, 10.37, 25.92], [-2.1, 4.09, 27.09], [-3.59, 8.08, 26.34], [3.71, 11.09, 40.8], [3.71, 7.27, 40.52], [1.78, 12.83, 39.62], [1.78, 9.35, 39.43], [1.79, 6.55, 38.94], [-2.07, 3.02, 38.32], [3.71, 8.89, 37.52], [1.78, 13.95, 37.06], [1.78, 11.19, 36.34], [1.78, 7.55, 36.09], [-2.07, 4.8, 35.41], [3.71, 9.75, 35.01], [3.71, 7.33, 34.14], [1.78, 12.28, 33.74], [1.79, 9.53, 33.05], [-2.05, 5.9, 32.81], [-2.09, 3.15, 32.01], [3.63, 8.12, 31.64], [1.83, 13.96, 30.84], [1.81, 10.45, 30.0], [2.01, 7.77, 28.95], [-2.09, 4.25, 29.07], [4.13, 9.66, 28.65], [4.09, 5.97, 28.37], [1.79, 2.8, 40.8], [-3.99, 7.27, 40.52], [-0.14, 4.54, 39.62], [-0.14, 1.05, 39.43], [-0.14, 14.85, 38.94], [1.78, 3.02, 38.32], [-4.0, 8.89, 37.52], [-0.14, 5.66, 37.06], [-0.14, 2.9, 36.34], [-0.14, 15.85, 36.09], [1.78, 4.8, 35.41], [-3.99, 9.75, 35.01], [-3.99, 7.33, 34.14], [-0.14, 3.99, 33.74], [-0.15, 1.26, 33.03], [1.77, 5.9, 32.82], [1.8, 3.16, 32.12], [-3.97, 8.09, 31.73], [-0.14, 5.63, 30.85], [-0.11, 2.4, 30.31], [-0.13, 16.08, 29.89], [1.82, 4.28, 29.04], [-4.08, 9.64, 28.86], [-4.2, 6.16, 28.42], [-0.14, 11.09, 40.8], [-0.14, 7.27, 40.52], [-2.07, 12.83, 39.62], [-2.07, 9.35, 39.43], [-2.06, 6.55, 38.94], [-0.14, 11.31, 38.32], [-0.14, 8.89, 37.52], [3.71, 5.66, 37.06], [-2.07, 11.19, 36.34], [-2.07, 7.55, 36.09], [-0.14, 13.1, 35.41], [-0.14, 9.75, 35.01], [-0.14, 7.33, 34.14], [-2.07, 12.28, 33.74], [-2.06, 9.51, 33.06], [-0.15, 14.17, 32.81], [-0.13, 11.39, 32.1], [-0.05, 8.08, 31.58], [3.65, 5.72, 30.82], [-2.11, 10.57, 30.32], [-2.09, 7.76, 29.77], [-0.13, 12.5, 29.64], [-0.44, 10.02, 28.49], [-0.2, 6.17, 28.43]], "relaxed_positions_A": [[-2.09, 12.31, 7.2], [-2.08, 8.43, 7.2], [2.97, 6.22, 7.85], [0.62, 2.07, 7.75], [5.63, 8.39, 8.1], [-0.15, 4.05, 8.1], [-0.54, 14.52, 8.26], [-2.91, 10.37, 8.21], [1.67, 4.7, 9.24], [1.67, 7.74, 9.24], [-1.07, 11.96, 9.92], [-1.07, 8.77, 9.93], [0.13, 6.22, 10.69], [-3.57, 10.37, 10.71], [-2.91, 8.3, 11.01], [2.87, 4.14, 11.01], [3.55, 6.22, 11.26], [-0.07, 10.37, 11.37], [1.13, 4.66, 12.21], [1.13, 7.78, 12.21], [-1.76, 11.93, 12.84], [-1.76, 8.81, 12.84], [2.81, 6.22, 13.73], [0.67, 2.07, 13.74], [0.0, 0.0, 14.02], [0.0, 4.15, 14.02], [-0.67, 14.52, 14.3], [-2.81, 10.37, 14.31], [1.76, 4.66, 15.19], [1.76, 7.78, 15.19], [-1.13, 11.93, 15.82], [-1.13, 8.81, 15.82], [0.08, 6.22, 16.71], [-3.56, 10.37, 16.71], [-2.89, 8.3, 17.0], [2.89, 4.15, 17.0], [3.56, 6.22, 17.28], [-0.08, 10.37, 17.28], [1.13, 4.66, 18.17], [1.13, 7.78, 18.17], [-1.76, 11.93, 18.8], [-1.76, 8.81, 18.8], [2.81, 6.22, 19.68], [0.67, 2.07, 19.69], [0.0, 0.0, 19.97], [0.0, 4.15, 19.97], [-0.67, 14.52, 20.25], [-2.81, 10.37, 20.26], [1.76, 4.66, 21.15], [1.76, 7.78, 21.15], [-1.1, 11.97, 21.79], [-1.16, 8.82, 21.73], [0.07, 6.22, 22.79], [-3.49, 10.39, 22.73], [-2.89, 8.3, 22.92], [-2.88, 12.45, 22.92], [3.51, 6.23, 23.18], [-0.1, 10.34, 23.22], [1.22, 4.62, 24.2], [1.2, 7.87, 24.17], [-1.69, 12.01, 24.77], [-1.59, 8.85, 24.63], [2.8, 6.21, 25.57], [0.48, 2.05, 25.62], [-5.69, 8.21, 25.88], [-0.06, 4.15, 25.96], [-0.64, 14.51, 25.68], [-3.01, 10.31, 26.01], [1.9, 4.17, 27.02], [1.93, 8.12, 27.03], [-2.09, 4.01, 7.2], [3.69, 8.43, 7.2], [-2.81, 6.22, 7.85], [0.62, 10.37, 7.75], [-0.15, 8.39, 8.1], [-0.15, 12.35, 8.1], [-0.54, 6.22, 8.26], [2.86, 10.37, 8.21], [1.67, 12.99, 9.24], [-4.1, 7.74, 9.24], [-1.07, 3.67, 9.92], [4.71, 8.77, 9.93], [0.13, 14.52, 10.69], [2.21, 10.37, 10.71], [2.87, 8.3, 11.01], [2.87, 12.44, 11.01], [-2.23, 6.22, 11.26], [-0.07, 2.07, 11.37], [1.13, 12.95, 12.21], [-4.65, 7.78, 12.21], [-1.76, 3.64, 12.84], [4.02, 8.81, 12.84], [-2.97, 6.22, 13.73], [0.67, 10.37, 13.74], [0.0, 8.3, 14.02], [0.0, 12.44, 14.02], [-0.67, 6.22, 14.3], [2.97, 10.37, 14.31], [1.76, 12.95, 15.19], [-4.02, 7.78, 15.19], [-1.13, 3.64, 15.82], [4.65, 8.81, 15.82], [0.08, 14.52, 16.71], [2.22, 10.37, 16.71], [2.89, 8.3, 17.0], [-2.89, 4.15, 17.0], [-2.22, 6.22, 17.28], [-0.08, 2.07, 17.28], [1.13, 12.95, 18.17], [-4.65, 7.78, 18.17], [-1.76, 3.64, 18.8], [4.02, 8.81, 18.8], [-2.97, 6.22, 19.68], [0.67, 10.37, 19.69], [0.0, 8.3, 19.97], [0.0, 12.44, 19.97], [-0.67, 6.22, 20.25], [2.97, 10.37, 20.26], [1.76, 12.95, 21.15], [-4.02, 7.78, 21.15], [-1.17, 3.6, 21.69], [4.62, 8.81, 21.73], [0.05, 14.51, 22.74], [2.23, 10.37, 22.75], [2.91, 8.29, 22.91], [-2.86, 4.15, 22.89], [-2.26, 6.23, 23.18], [-0.07, 2.05, 23.2], [1.33, 12.91, 24.37], [-4.79, 7.95, 23.94], [-1.55, 3.57, 24.49], [4.03, 8.73, 24.76], [-2.79, 6.18, 25.6], [0.61, 10.43, 25.59], [0.05, 8.3, 25.91], [-0.05, 12.5, 25.92], [-0.48, 6.25, 25.64], [2.91, 10.39, 25.87], [-2.13, 4.12, 27.03], [-3.64, 8.1, 26.41], [3.73, 11.08, 40.8], [3.73, 7.26, 40.53], [1.81, 12.82, 39.63], [1.8, 9.33, 39.44], [1.81, 6.54, 38.95], [-2.05, 3.0, 38.32], [3.73, 8.87, 37.53], [1.81, 13.94, 37.07], [1.8, 11.18, 36.35], [1.8, 7.54, 36.09], [-2.05, 4.79, 35.42], [3.73, 9.74, 35.02], [3.73, 7.32, 34.15], [1.8, 12.27, 33.75], [1.81, 9.55, 33.04], [-2.02, 5.89, 32.8], [-2.07, 3.17, 32.04], [3.63, 8.12, 31.65], [1.86, 13.97, 30.83], [1.84, 10.48, 30.01], [1.94, 7.8, 28.99], [-2.08, 4.25, 29.0], [4.1, 9.71, 28.69], [4.1, 6.04, 28.39], [1.81, 2.78, 40.8], [-3.97, 7.26, 40.53], [-0.12, 4.53, 39.63], [-0.12, 1.04, 39.44], [-0.12, 14.83, 38.95], [1.8, 3.0, 38.32], [-3.97, 8.87, 37.53], [-0.12, 5.64, 37.07], [-0.12, 2.88, 36.35], [-0.12, 15.83, 36.09], [1.8, 4.79, 35.42], [-3.97, 9.74, 35.02], [-3.97, 7.32, 34.15], [-0.12, 3.97, 33.75], [-0.13, 1.26, 33.04], [1.79, 5.9, 32.81], [1.82, 3.18, 32.14], [-3.95, 8.11, 31.74], [-0.1, 5.72, 30.84], [-0.09, 2.42, 30.33], [-0.12, 16.11, 29.91], [1.84, 4.25, 29.0], [-4.03, 9.65, 28.87], [-4.2, 6.18, 28.45], [-0.12, 11.08, 40.8], [-0.12, 7.26, 40.53], [-2.05, 12.82, 39.63], [-2.05, 9.33, 39.44], [-2.04, 6.54, 38.95], [-0.12, 11.3, 38.32], [-0.12, 8.87, 37.53], [3.73, 5.64, 37.07], [-2.05, 11.18, 36.35], [-2.05, 7.54, 36.09], [-0.12, 13.08, 35.42], [-0.12, 9.74, 35.02], [-0.12, 7.32, 34.15], [-2.05, 12.27, 33.75], [-2.03, 9.51, 33.07], [-0.14, 14.17, 32.78], [-0.12, 11.41, 32.12], [-0.02, 8.13, 31.58], [3.64, 5.74, 30.8], [-2.1, 10.6, 30.37], [-2.05, 7.76, 29.79], [-0.12, 12.5, 29.65], [-0.42, 9.95, 28.58], [-0.18, 6.13, 28.43]], "largest_force_eV_per_A": 0.022}, "notes_on_the_results": {"warnings": ["The joined cell has rearranged, moving an atom of O in LaLuO₃ by 2.0 Å, and another search could end elsewhere."]}, "run_times": ["structure search with the learned potential PET-MAD and D3 (212 atoms): 322 s on 16 vCPUs (Intel Xeon).", "r²SCAN+rVV10 potentials and edges of a bulk crystal in our DFT code (20 atoms): 13 s on 16 vCPUs (AMD EPYC).", "HSE06 band edges of a bulk crystal in our DFT code (20 atoms): 108 s on 60 vCPUs (AMD EPYC).", "r²SCAN+rVV10 relaxation of a slab in our DFT code, 4 runs (140 to 212 atoms): 1,288 to 16,488 s each on 16 vCPUs (AMD EPYC, Intel Xeon).", "r²SCAN+rVV10 single point of a slab in our DFT code (212 atoms): 4,085 s on 60 vCPUs (Intel Xeon).", "r²SCAN+rVV10 single point of a slab in our DFT code (140 atoms): 1,454 s on 16 vCPUs (Intel Xeon).", "r²SCAN+rVV10 relaxation of a slab in our DFT code (72 atoms): 250 s on 16 vCPUs (Intel Xeon).", "r²SCAN+rVV10 single point of a slab in our DFT code (72 atoms): 152 s on 16 vCPUs (Intel Xeon)."]}